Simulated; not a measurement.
{"series": "added HX (6.9 per nm²), on a rearranged form of amorphous InGaZnO₄ with OH", "what_changes": "the halogen X", "about": "These values are gathered from the members' own records, and the series may have further members that aren't given here. A pair of members is compared in the methods that have both. The methods disagree on it if two put it in opposite orders, each by more than any stated margin, and it's otherwise too close to tell if one is within that margin. Signs are counted likewise. A percentage is null where the mean size is within the margin. Agreement between methods doesn't show that they're right.", "quantities": [{"quantity": "the mean energy of HX(g) → HX(surface, split or whole), in eV", "methods_and_checks": ["r²SCAN+rVV10, on the lowest structures that a search on learned potentials and DFT's relaxations found. A mean or a change counts from the starting surface. RPBE, rev-vdW-DF2 and HSE06 are single points on the r²SCAN+rVV10 structures and lattice, and of those only rev-vdW-DF2 has dispersion. The cell keeps the untreated lattice, so a modified layer can be strained. Energies have no zero-point, thermal or spin–orbit terms, and none is a barrier. These values haven't been checked against measurements. The starting surface is a rearranged form, which a search with nothing added found below the surface as it was first made."], "members": [{"member": "F", "note": "Back bonds broken in the cell: 8 (4 of them to the starting surface's bridging OH, NHₓ or F). Added atoms that lie beneath a neighbour, other than H on N, O or a halogen: 2. Atoms other than H, N, O, S and halogens that lie over 1.2 Å from the starting places that they best match: 1 Ga (up to 1.9 Å) and 1 Zn (up to 2.8 Å). Still whole: 0 of the 8 HF. New bonds among the surface's own atoms: 1 Zn–O. New bonds to the starting surface's terminal groups aren't counted, though those can take part. Formed, and still on the surface: 4 H₂O (3 bonded to an atom of the surface).", "r²SCAN+rVV10": -1.28, "RPBE": -0.72, "rev-vdW-DF2": -1.1, "HSE06": -1.03}, {"member": "Cl", "note": "Back bonds broken in the cell: 11 (3 of them to the starting surface's bridging OH, NHₓ or F). Added atoms that lie beneath a neighbour, other than H on N, O or a halogen: 2. Atoms other than H, N, O, S and halogens that lie over 1.2 Å from the starting places that they best match: 2 Zn (up to 6.3 Å; 2 lifted by over 1.5 Å, and at most 3.2). Still whole: 0 of the 8 HCl. New bonds among the surface's own atoms: 1 Ga–O and 1 Zn–O. New bonds to the starting surface's terminal groups aren't counted, though those can take part. Formed, and still on the surface: 2 H₂O (1 bonded to an atom of the surface).", "r²SCAN+rVV10": -1.48, "RPBE": -0.89, "rev-vdW-DF2": -1.33, "HSE06": -1.24}], "agreement": {"margin": 0.03, "all methods": {"on_each_member's_sign": {"agree": 2, "disagree": 0}, "on_each_pair's_order": {"agree": 1, "disagree": 0}}, "RPBE against r²SCAN+rVV10": {"on_each_member's_sign": {"agree": 2, "disagree": 0}, "on_each_pair's_order": {"agree": 1, "disagree": 0}, "mean_difference": 0.575, "mean_absolute_difference_as_percent_of_the_mean_size": 41.7, "mean_absolute_difference_in_changes_between_members_as_percent_of_their_mean_size": 15.0}, "rev-vdW-DF2 against r²SCAN+rVV10": {"on_each_member's_sign": {"agree": 2, "disagree": 0}, "on_each_pair's_order": {"agree": 1, "disagree": 0}, "mean_difference": 0.165, "mean_absolute_difference_as_percent_of_the_mean_size": 12.0, "mean_absolute_difference_in_changes_between_members_as_percent_of_their_mean_size": 15.0}, "HSE06 against r²SCAN+rVV10": {"on_each_member's_sign": {"agree": 2, "disagree": 0}, "on_each_pair's_order": {"agree": 1, "disagree": 0}, "mean_difference": 0.245, "mean_absolute_difference_as_percent_of_the_mean_size": 17.8, "mean_absolute_difference_in_changes_between_members_as_percent_of_their_mean_size": 5.0}}}, {"quantity": "the rise of the vacuum level over the slab's inside, in eV", "methods_and_checks": ["r²SCAN+rVV10, on the lowest structures that a search on learned potentials and DFT's relaxations found. A mean or a change counts from the starting surface. RPBE, rev-vdW-DF2 and HSE06 are single points on the r²SCAN+rVV10 structures and lattice, and of those only rev-vdW-DF2 has dispersion. The cell keeps the untreated lattice, so a modified layer can be strained. Energies have no zero-point, thermal or spin–orbit terms, and none is a barrier. These values haven't been checked against measurements. The starting surface is a rearranged form, which a search with nothing added found below the surface as it was first made. A rebuilt layer's shift of levels depends on the structure that its search ended in, which all the methods share. In 76 such layers a second search moved it by a mean 22% (0.24 eV) in r²SCAN+rVV10, and by up to 2 eV, with a change of sign. It moved 78 plain overlayers' shifts by a mean 4%, and seven of those by 0.05 to 0.5 eV."], "members": [{"member": "F", "r²SCAN+rVV10": 0.47, "RPBE": 0.47, "rev-vdW-DF2": 0.48, "HSE06": 0.48}, {"member": "Cl", "r²SCAN+rVV10": 1.71, "RPBE": 1.71, "rev-vdW-DF2": 1.61, "HSE06": 1.76}], "agreement": {"margin": 0.03, "all methods": {"on_each_member's_sign": {"agree": 2, "disagree": 0}, "on_each_pair's_order": {"agree": 1, "disagree": 0}}, "RPBE against r²SCAN+rVV10": {"on_each_member's_sign": {"agree": 2, "disagree": 0}, "on_each_pair's_order": {"agree": 1, "disagree": 0}, "mean_difference": 0.0, "mean_absolute_difference_as_percent_of_the_mean_size": 0.0, "mean_absolute_difference_in_changes_between_members_as_percent_of_their_mean_size": 0.0}, "rev-vdW-DF2 against r²SCAN+rVV10": {"on_each_member's_sign": {"agree": 2, "disagree": 0}, "on_each_pair's_order": {"agree": 1, "disagree": 0}, "mean_difference": -0.045, "mean_absolute_difference_as_percent_of_the_mean_size": 5.0, "mean_absolute_difference_in_changes_between_members_as_percent_of_their_mean_size": 8.9}, "HSE06 against r²SCAN+rVV10": {"on_each_member's_sign": {"agree": 2, "disagree": 0}, "on_each_pair's_order": {"agree": 1, "disagree": 0}, "mean_difference": 0.03, "mean_absolute_difference_as_percent_of_the_mean_size": 2.8, "mean_absolute_difference_in_changes_between_members_as_percent_of_their_mean_size": 3.2}}}, {"quantity": "the energy to take off InX₃(g), in eV", "methods_and_checks": ["r²SCAN+rVV10. Each value is one local removal from the lowest structure that a search found, with ligands from within 5 Å. What stays behind was only relaxed, so a value is an upper bound, and can jump by several eV between members with the atom that was within reach and how well its hole heals. All the methods share those structures, so their agreement doesn't make such a jump a trend in etching. None has been checked against a measurement. RPBE, rev-vdW-DF2 and HSE06 are single points on the r²SCAN+rVV10 structures and lattice, and of those only rev-vdW-DF2 has dispersion. The cell keeps the untreated lattice, so a modified layer can be strained. Energies have no zero-point, thermal or spin–orbit terms, and none is a barrier."], "members": [{"member": "F", "note": "Bonds cut: 6 In–O and 3 Zn–F. It had none of its 3 ligands, and took 3 from other atoms. With the rest in its lowest known form it would be 4.66 eV in r²SCAN+rVV10.", "r²SCAN+rVV10": 5.53, "RPBE": 2.99, "rev-vdW-DF2": 4.63, "HSE06": 4.5}, {"member": "Cl", "note": "Bonds cut: 5 In–O, 1 In–Cl and 4 Zn–Cl. It had 1 of its 3 ligands, but by the net change it left 1 of those behind, and took 3 from other atoms. With the rest in its lowest known form it would be 2.90 eV in r²SCAN+rVV10.", "r²SCAN+rVV10": 3.74, "RPBE": 1.47, "rev-vdW-DF2": 3.13, "HSE06": 2.53}], "agreement": {"margin": 0.03, "all methods": {"on_each_member's_sign": {"agree": 2, "disagree": 0}, "on_each_pair's_order": {"agree": 1, "disagree": 0}}, "RPBE against r²SCAN+rVV10": {"on_each_member's_sign": {"agree": 2, "disagree": 0}, "on_each_pair's_order": {"agree": 1, "disagree": 0}, "mean_difference": -2.41, "mean_absolute_difference_as_percent_of_the_mean_size": 51.9, "mean_absolute_difference_in_changes_between_members_as_percent_of_their_mean_size": 15.1}, "rev-vdW-DF2 against r²SCAN+rVV10": {"on_each_member's_sign": {"agree": 2, "disagree": 0}, "on_each_pair's_order": {"agree": 1, "disagree": 0}, "mean_difference": -0.755, "mean_absolute_difference_as_percent_of_the_mean_size": 16.3, "mean_absolute_difference_in_changes_between_members_as_percent_of_their_mean_size": 16.2}, "HSE06 against r²SCAN+rVV10": {"on_each_member's_sign": {"agree": 2, "disagree": 0}, "on_each_pair's_order": {"agree": 1, "disagree": 0}, "mean_difference": -1.12, "mean_absolute_difference_as_percent_of_the_mean_size": 24.2, "mean_absolute_difference_in_changes_between_members_as_percent_of_their_mean_size": 10.1}}}, {"quantity": "the energy to take off GaX₃(g), in eV", "methods_and_checks": ["r²SCAN+rVV10. Each value is one local removal from the lowest structure that a search found, with ligands from within 5 Å. What stays behind was only relaxed, so a value is an upper bound, and can jump by several eV between members with the atom that was within reach and how well its hole heals. All the methods share those structures, so their agreement doesn't make such a jump a trend in etching. None has been checked against a measurement. RPBE, rev-vdW-DF2 and HSE06 are single points on the r²SCAN+rVV10 structures and lattice, and of those only rev-vdW-DF2 has dispersion. The cell keeps the untreated lattice, so a modified layer can be strained. Energies have no zero-point, thermal or spin–orbit terms, and none is a barrier."], "members": [{"member": "F", "note": "Bonds cut: 2 Ga–O and 1 Zn–F. It had 2 of its 3 ligands, and took 1 from other atoms.", "r²SCAN+rVV10": 4.04, "RPBE": 2.26, "rev-vdW-DF2": 3.44, "HSE06": 3.41}, {"member": "Cl", "note": "Bonds cut: 3 Ga–O and 2 Zn–Cl. It had 1 of its 3 ligands, and took 2 from other atoms.", "r²SCAN+rVV10": 5.07, "RPBE": 1.83, "rev-vdW-DF2": 4.24, "HSE06": 3.55}], "agreement": {"margin": 0.03, "all methods": {"on_each_member's_sign": {"agree": 2, "disagree": 0}, "on_each_pair's_order": {"agree": 0, "disagree": 1}}, "RPBE against r²SCAN+rVV10": {"on_each_member's_sign": {"agree": 2, "disagree": 0}, "on_each_pair's_order": {"agree": 0, "disagree": 1}, "mean_difference": -2.51, "mean_absolute_difference_as_percent_of_the_mean_size": 55.1, "mean_absolute_difference_in_changes_between_members_as_percent_of_their_mean_size": 141.7}, "rev-vdW-DF2 against r²SCAN+rVV10": {"on_each_member's_sign": {"agree": 2, "disagree": 0}, "on_each_pair's_order": {"agree": 1, "disagree": 0}, "mean_difference": -0.715, "mean_absolute_difference_as_percent_of_the_mean_size": 15.7, "mean_absolute_difference_in_changes_between_members_as_percent_of_their_mean_size": 22.3}, "HSE06 against r²SCAN+rVV10": {"on_each_member's_sign": {"agree": 2, "disagree": 0}, "on_each_pair's_order": {"agree": 1, "disagree": 0}, "mean_difference": -1.08, "mean_absolute_difference_as_percent_of_the_mean_size": 23.6, "mean_absolute_difference_in_changes_between_members_as_percent_of_their_mean_size": 86.4}}}, {"quantity": "the energy to take off ZnX₂(g), in eV", "methods_and_checks": ["r²SCAN+rVV10. Each value is one local removal from the lowest structure that a search found, with ligands from within 5 Å. What stays behind was only relaxed, so a value is an upper bound, and can jump by several eV between members with the atom that was within reach and how well its hole heals. All the methods share those structures, so their agreement doesn't make such a jump a trend in etching. None has been checked against a measurement. RPBE, rev-vdW-DF2 and HSE06 are single points on the r²SCAN+rVV10 structures and lattice, and of those only rev-vdW-DF2 has dispersion. The cell keeps the untreated lattice, so a modified layer can be strained. Energies have no zero-point, thermal or spin–orbit terms, and none is a barrier."], "members": [{"member": "F", "note": "Bonds cut: 4 Zn–O and 2 In–F. It had 2 of its 2 ligands already. With the rest in its lowest known form it would be 3.04 eV in r²SCAN+rVV10.", "r²SCAN+rVV10": 3.43, "RPBE": 1.33, "rev-vdW-DF2": 2.64, "HSE06": 2.51}, {"member": "Cl", "note": "Bonds cut: 1 Zn–O and 1 Zn–Cl. It had 2 of its 2 ligands already. With the rest in its lowest known form it would be 1.75 eV in r²SCAN+rVV10.", "r²SCAN+rVV10": 2.3, "RPBE": 1.07, "rev-vdW-DF2": 1.93, "HSE06": 1.76}], "agreement": {"margin": 0.03, "all methods": {"on_each_member's_sign": {"agree": 2, "disagree": 0}, "on_each_pair's_order": {"agree": 1, "disagree": 0}}, "RPBE against r²SCAN+rVV10": {"on_each_member's_sign": {"agree": 2, "disagree": 0}, "on_each_pair's_order": {"agree": 1, "disagree": 0}, "mean_difference": -1.67, "mean_absolute_difference_as_percent_of_the_mean_size": 58.1, "mean_absolute_difference_in_changes_between_members_as_percent_of_their_mean_size": 77.0}, "rev-vdW-DF2 against r²SCAN+rVV10": {"on_each_member's_sign": {"agree": 2, "disagree": 0}, "on_each_pair's_order": {"agree": 1, "disagree": 0}, "mean_difference": -0.58, "mean_absolute_difference_as_percent_of_the_mean_size": 20.2, "mean_absolute_difference_in_changes_between_members_as_percent_of_their_mean_size": 37.2}, "HSE06 against r²SCAN+rVV10": {"on_each_member's_sign": {"agree": 2, "disagree": 0}, "on_each_pair's_order": {"agree": 1, "disagree": 0}, "mean_difference": -0.73, "mean_absolute_difference_as_percent_of_the_mean_size": 25.5, "mean_absolute_difference_in_changes_between_members_as_percent_of_their_mean_size": 33.6}}}, {"quantity": "the energy to take off H₂O(g), in eV", "methods_and_checks": ["r²SCAN+rVV10. Each value is one local removal from the lowest structure that a search found, with ligands from within 5 Å. What stays behind was only relaxed, so a value is an upper bound, and can jump by several eV between members with the atom that was within reach and how well its hole heals. All the methods share those structures, so their agreement doesn't make such a jump a trend in etching. None has been checked against a measurement. RPBE, rev-vdW-DF2 and HSE06 are single points on the r²SCAN+rVV10 structures and lattice, and of those only rev-vdW-DF2 has dispersion. The cell keeps the untreated lattice, so a modified layer can be strained. Energies have no zero-point, thermal or spin–orbit terms, and none is a barrier."], "members": [{"member": "F", "note": "Bonds cut: none. It had 2 of its 2 ligands already.", "r²SCAN+rVV10": 1.01, "RPBE": 0.59, "rev-vdW-DF2": 0.94, "HSE06": 0.83}, {"member": "Cl", "note": "Bonds cut: none. It had 2 of its 2 ligands already.", "r²SCAN+rVV10": 0.84, "RPBE": 0.33, "rev-vdW-DF2": 0.75, "HSE06": 0.59}], "agreement": {"margin": 0.03, "all methods": {"on_each_member's_sign": {"agree": 2, "disagree": 0}, "on_each_pair's_order": {"agree": 1, "disagree": 0}}, "RPBE against r²SCAN+rVV10": {"on_each_member's_sign": {"agree": 2, "disagree": 0}, "on_each_pair's_order": {"agree": 1, "disagree": 0}, "mean_difference": -0.465, "mean_absolute_difference_as_percent_of_the_mean_size": 50.3, "mean_absolute_difference_in_changes_between_members_as_percent_of_their_mean_size": 52.9}, "rev-vdW-DF2 against r²SCAN+rVV10": {"on_each_member's_sign": {"agree": 2, "disagree": 0}, "on_each_pair's_order": {"agree": 1, "disagree": 0}, "mean_difference": -0.08, "mean_absolute_difference_as_percent_of_the_mean_size": 8.6, "mean_absolute_difference_in_changes_between_members_as_percent_of_their_mean_size": 11.8}, "HSE06 against r²SCAN+rVV10": {"on_each_member's_sign": {"agree": 2, "disagree": 0}, "on_each_pair's_order": {"agree": 1, "disagree": 0}, "mean_difference": -0.215, "mean_absolute_difference_as_percent_of_the_mean_size": 23.2, "mean_absolute_difference_in_changes_between_members_as_percent_of_their_mean_size": 41.2}}}]}